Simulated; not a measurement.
{"formula": "Y3Rh2Sn4", "space_group": "C2/m", "property": "Bader charges", "method": {"name": "r²SCAN, with Bader's analysis of the density", "program": "our DFT code", "known_error": "In our tests on over 100 crystals, our DFT code's and VASP's mean charges of an element differed by 0.01 e in the median, and by about 0.3 e at most, in perchlorates, where our DFT code's match a calculation with all the electrons."}, "notes": ["Sites are numbered by element in the order of the structure's list, and are given only where an element's atoms differ by 0.05 e or more.", "A Bader charge is not an oxidation state: in a salt it's usually smaller, and in an alloy it also counts how the atoms share the space.", "Our own script averages the atoms' charges, and gives any maximum of the density on a bond between two like atoms of a non-metal or metalloid to those atoms.", "Electrons between the atoms, as in an electride, count as an atom's unless the density has a maximum there.", "The values leave out spin–orbit coupling."], "structure": {"cell": {"a": 11.352, "b": 4.528, "c": 8.661, "beta": 108.08}, "sites": [["Y", "2a", 0, 0, 0], ["Y", "4i", 0.3659, 0, 0.3146], ["Rh", "4i", 0.3049, 0, 0.6213], ["Sn", "4i", 0.0833, 0, 0.3906], ["Sn", "4i", 0.2982, 0, 0.9243]], "relaxed_in": "r²SCAN", "starting_structure": "a guess, made by putting other elements into a structure that a learned potential had relaxed, and scaling its cell"}, "values": {"mean_charges_e": {"Y": 1.63, "Rh": -1.07, "Sn": -0.69}, "charges_of_unlike_sites_e": {"Y1": 1.56, "Y2": 1.66, "Sn1": -0.46, "Sn2": -0.92}, "mean_basin_volumes_Å3": {"Y": 17.0, "Rh": 22.2, "Sn": 29.0}}, "ground_state": {"method": "r²SCAN", "program": "our DFT code", "energy_above_hull_meV_per_atom": 37, "magnetic_order": "none"}, "run_times": {"this_property": ["Our DFT code, r²SCAN single point with Bader charges (9 atoms, 480 k-points): 23 s on 16 vCPUs (Intel Xeon)."]}}